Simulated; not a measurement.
{"series": "O replaced by 2 Br, on bare amorphous InGaZnO₄", "what_changes": "the coverage", "about": "These values are gathered from the members' own records, and the series may have further members that aren't given here. A pair of members is compared in the methods that have both. The methods disagree on it if two put it in opposite orders, each by more than any stated margin, and it's otherwise too close to tell if one is within that margin. Signs are counted likewise. A percentage is null where the mean size is within the margin. Agreement between methods doesn't show that they're right.", "quantities": [{"quantity": "the mean energy of O(surface) + 2 HBr(g) → 2 Br(surface) + H₂O(g), in eV", "methods_and_checks": ["r²SCAN+rVV10, on the lowest structures that a search on learned potentials and DFT's relaxations found. A mean or a change counts from the starting surface. RPBE, rev-vdW-DF2 and HSE06 are single points on the r²SCAN+rVV10 structures and lattice, and of those only rev-vdW-DF2 has dispersion. The cell keeps the untreated lattice, so a modified layer can be strained. Energies have no zero-point, thermal or spin–orbit terms, and none is a barrier. These values haven't been checked against measurements."], "members": [{"member": "0.9 per nm²", "note": "The added atoms lie on the surface, and break none of its back bonds.", "r²SCAN+rVV10": -3.45, "RPBE": -2.58, "rev-vdW-DF2": -3.06, "HSE06": -3.17}, {"member": "1.7 per nm²", "note": "The added atoms lie on the surface, and break none of its back bonds.", "r²SCAN+rVV10": -3.2, "RPBE": -2.35, "rev-vdW-DF2": -2.86, "HSE06": -2.92}, {"member": "3.4 per nm²", "note": "Back bonds broken in the cell, besides those of the atoms that were exchanged: 2. Added atoms that lie beneath a neighbour: 0. Atoms other than H, N, O, S and halogens that lie over 1.2 Å from the starting places that they best match: 1 Ga (up to 1.9 Å). New bonds among the surface's own atoms: 3 In–O, 2 Ga–O and 1 Zn–O.", "r²SCAN+rVV10": -2.88, "RPBE": -1.77, "rev-vdW-DF2": -2.53, "HSE06": -2.4}, {"member": "6.0 per nm²", "note": "Back bonds broken in the cell, besides those of the atoms that were exchanged: 3. Added atoms that lie beneath a neighbour: 4. Atoms other than H, N, O, S and halogens that lie over 1.2 Å from the starting places that they best match: 2 Ga (up to 7.5 Å; 2 lifted by over 1.5 Å, and at most 4.0), 1 In (up to 6.4 Å; 1 lifted by over 1.5 Å, and at most 2.9) and 3 Zn (up to 4.7 Å; 2 lifted by over 1.5 Å, and at most 2.7). New bonds among the surface's own atoms: 2 Zn–O and 2 Ga–O.", "r²SCAN+rVV10": -2.3, "RPBE": -1.75, "rev-vdW-DF2": -2.14, "HSE06": -2.11}], "agreement": {"margin": 0.03, "all methods": {"on_each_member's_sign": {"agree": 4, "disagree": 0}, "on_each_pair's_order": {"agree": 5, "disagree": 0, "too_close_to_tell": 1}}, "RPBE against r²SCAN+rVV10": {"on_each_member's_sign": {"agree": 4, "disagree": 0}, "on_each_pair's_order": {"agree": 5, "disagree": 0, "too_close_to_tell": 1}, "mean_difference": 0.845, "mean_absolute_difference_as_percent_of_the_mean_size": 28.6, "mean_absolute_difference_in_changes_between_members_as_percent_of_their_mean_size": 45.1}, "rev-vdW-DF2 against r²SCAN+rVV10": {"on_each_member's_sign": {"agree": 4, "disagree": 0}, "on_each_pair's_order": {"agree": 6, "disagree": 0}, "mean_difference": 0.31, "mean_absolute_difference_as_percent_of_the_mean_size": 10.5, "mean_absolute_difference_in_changes_between_members_as_percent_of_their_mean_size": 18.6}, "HSE06 against r²SCAN+rVV10": {"on_each_member's_sign": {"agree": 4, "disagree": 0}, "on_each_pair's_order": {"agree": 6, "disagree": 0}, "mean_difference": 0.308, "mean_absolute_difference_as_percent_of_the_mean_size": 10.4, "mean_absolute_difference_in_changes_between_members_as_percent_of_their_mean_size": 23.1}}}, {"quantity": "the rise of the vacuum level over the slab's inside, in eV", "methods_and_checks": [{"for": ["0.9 per nm²", "1.7 per nm²"], "about": "r²SCAN+rVV10, on the lowest structures that a search on learned potentials and DFT's relaxations found. A mean or a change counts from the starting surface. RPBE, rev-vdW-DF2 and HSE06 are single points on the r²SCAN+rVV10 structures and lattice, and of those only rev-vdW-DF2 has dispersion. The cell keeps the untreated lattice, so a modified layer can be strained. Energies have no zero-point, thermal or spin–orbit terms, and none is a barrier. These values haven't been checked against measurements."}, {"for": ["3.4 per nm²", "6.0 per nm²"], "about": "r²SCAN+rVV10, on the lowest structures that a search on learned potentials and DFT's relaxations found. A mean or a change counts from the starting surface. RPBE, rev-vdW-DF2 and HSE06 are single points on the r²SCAN+rVV10 structures and lattice, and of those only rev-vdW-DF2 has dispersion. The cell keeps the untreated lattice, so a modified layer can be strained. Energies have no zero-point, thermal or spin–orbit terms, and none is a barrier. These values haven't been checked against measurements. A rebuilt layer's shift of levels depends on the structure that its search ended in, which all the methods share. In 76 such layers a second search moved it by a mean 22% (0.24 eV) in r²SCAN+rVV10, and by up to 2 eV, with a change of sign. It moved 78 plain overlayers' shifts by a mean 4%, and seven of those by 0.05 to 0.5 eV."}], "members": [{"member": "0.9 per nm²", "r²SCAN+rVV10": 0.11, "RPBE": 0.12, "rev-vdW-DF2": 0.07, "HSE06": 0.13}, {"member": "1.7 per nm²", "r²SCAN+rVV10": 0.26, "RPBE": 0.28, "rev-vdW-DF2": 0.2, "HSE06": 0.28}, {"member": "3.4 per nm²", "r²SCAN+rVV10": 0.2, "RPBE": 0.23, "rev-vdW-DF2": 0.13, "HSE06": 0.2}, {"member": "6.0 per nm²", "r²SCAN+rVV10": 0.63, "RPBE": 0.65, "rev-vdW-DF2": 0.51, "HSE06": 0.66}], "agreement": {"margin": 0.03, "all methods": {"on_each_member's_sign": {"agree": 4, "disagree": 0}, "on_each_pair's_order": {"agree": 6, "disagree": 0}}, "RPBE against r²SCAN+rVV10": {"on_each_member's_sign": {"agree": 4, "disagree": 0}, "on_each_pair's_order": {"agree": 6, "disagree": 0}, "mean_difference": 0.02, "mean_absolute_difference_as_percent_of_the_mean_size": 6.7, "mean_absolute_difference_in_changes_between_members_as_percent_of_their_mean_size": 3.7}, "rev-vdW-DF2 against r²SCAN+rVV10": {"on_each_member's_sign": {"agree": 4, "disagree": 0}, "on_each_pair's_order": {"agree": 6, "disagree": 0}, "mean_difference": -0.0725, "mean_absolute_difference_as_percent_of_the_mean_size": 24.2, "mean_absolute_difference_in_changes_between_members_as_percent_of_their_mean_size": 15.4}, "HSE06 against r²SCAN+rVV10": {"on_each_member's_sign": {"agree": 4, "disagree": 0}, "on_each_pair's_order": {"agree": 6, "disagree": 0}, "mean_difference": 0.0175, "mean_absolute_difference_as_percent_of_the_mean_size": 5.8, "mean_absolute_difference_in_changes_between_members_as_percent_of_their_mean_size": 5.6}}}, {"quantity": "the energy to take off ZnBr₂(g), in eV", "methods_and_checks": ["r²SCAN+rVV10. Each value is one local removal from the lowest structure that a search found, with ligands from within 5 Å. What stays behind was only relaxed, so a value is an upper bound, and can jump by several eV between members with the atom that was within reach and how well its hole heals. All the methods share those structures, so their agreement doesn't make such a jump a trend in etching. None has been checked against a measurement. RPBE, rev-vdW-DF2 and HSE06 are single points on the r²SCAN+rVV10 structures and lattice, and of those only rev-vdW-DF2 has dispersion. The cell keeps the untreated lattice, so a modified layer can be strained. Energies have no zero-point, thermal or spin–orbit terms, and none is a barrier."], "members": [{"member": "0.9 per nm²", "note": "Bonds cut: 2 Zn–O and 3 Zn–Br. It had 2 of its 2 ligands already.", "r²SCAN+rVV10": 4.48, "RPBE": 2.76, "rev-vdW-DF2": 3.8, "HSE06": 3.79}, {"member": "1.7 per nm²", "note": "Bonds cut: 2 Zn–O, 2 Zn–Br and 1 Ga–Br. It had 2 of its 2 ligands, but by the net change it left 1 of those behind, and took 1 from other atoms.", "r²SCAN+rVV10": 3.32, "RPBE": 1.42, "rev-vdW-DF2": 2.69, "HSE06": 2.47}, {"member": "3.4 per nm²", "note": "Bonds cut: 2 Zn–O, 1 In–Br and 1 Ga–Br. It had 2 of its 2 ligands already.", "r²SCAN+rVV10": 2.74, "RPBE": 0.43, "rev-vdW-DF2": 2.15, "HSE06": 1.55}, {"member": "6.0 per nm²", "note": "Bonds cut: 2 Zn–O, 1 Zn–Br and 1 Ga–Br. It had 2 of its 2 ligands already.", "r²SCAN+rVV10": 2.92, "RPBE": 1.08, "rev-vdW-DF2": 2.47, "HSE06": 1.93}], "agreement": {"margin": 0.03, "all methods": {"on_each_member's_sign": {"agree": 4, "disagree": 0}, "on_each_pair's_order": {"agree": 6, "disagree": 0}}, "RPBE against r²SCAN+rVV10": {"on_each_member's_sign": {"agree": 4, "disagree": 0}, "on_each_pair's_order": {"agree": 6, "disagree": 0}, "mean_difference": -1.94, "mean_absolute_difference_as_percent_of_the_mean_size": 57.7, "mean_absolute_difference_in_changes_between_members_as_percent_of_their_mean_size": 32.6}, "rev-vdW-DF2 against r²SCAN+rVV10": {"on_each_member's_sign": {"agree": 4, "disagree": 0}, "on_each_pair's_order": {"agree": 6, "disagree": 0}, "mean_difference": -0.588, "mean_absolute_difference_as_percent_of_the_mean_size": 17.5, "mean_absolute_difference_in_changes_between_members_as_percent_of_their_mean_size": 13.0}, "HSE06 against r²SCAN+rVV10": {"on_each_member's_sign": {"agree": 4, "disagree": 0}, "on_each_pair's_order": {"agree": 6, "disagree": 0}, "mean_difference": -0.93, "mean_absolute_difference_as_percent_of_the_mean_size": 27.6, "mean_absolute_difference_in_changes_between_members_as_percent_of_their_mean_size": 29.2}}}, {"quantity": "the energy to take off GaBr₃(g), in eV", "methods_and_checks": ["r²SCAN+rVV10. Each value is one local removal from the lowest structure that a search found, with ligands from within 5 Å. What stays behind was only relaxed, so a value is an upper bound, and can jump by several eV between members with the atom that was within reach and how well its hole heals. All the methods share those structures, so their agreement doesn't make such a jump a trend in etching. None has been checked against a measurement. RPBE, rev-vdW-DF2 and HSE06 are single points on the r²SCAN+rVV10 structures and lattice, and of those only rev-vdW-DF2 has dispersion. The cell keeps the untreated lattice, so a modified layer can be strained. Energies have no zero-point, thermal or spin–orbit terms, and none is a barrier."], "members": [{"member": "1.7 per nm²", "note": "Bonds cut: 2 Zn–Br, 3 Ga–O and 1 Ga–Br. It had 1 of its 3 ligands, and took 2 from other atoms.", "r²SCAN+rVV10": 5.3, "RPBE": 3.68, "rev-vdW-DF2": 4.67, "HSE06": 4.87}, {"member": "3.4 per nm²", "note": "Bonds cut: 3 Ga–O, 2 Ga–Br and 1 Zn–Br. It had 1 of its 3 ligands, and took 2 from other atoms.", "r²SCAN+rVV10": 3.86, "RPBE": 0.56, "rev-vdW-DF2": 2.96, "HSE06": 2.26}, {"member": "6.0 per nm²", "note": "Bonds cut: 1 Ga–O and 2 Zn–Br. It had 3 of its 3 ligands already.", "r²SCAN+rVV10": 2.74, "RPBE": 1.29, "rev-vdW-DF2": 2.31, "HSE06": 2.11}], "agreement": {"margin": 0.03, "all methods": {"on_each_member's_sign": {"agree": 3, "disagree": 0}, "on_each_pair's_order": {"agree": 2, "disagree": 1}}, "RPBE against r²SCAN+rVV10": {"on_each_member's_sign": {"agree": 3, "disagree": 0}, "on_each_pair's_order": {"agree": 2, "disagree": 1}, "mean_difference": -2.12, "mean_absolute_difference_as_percent_of_the_mean_size": 53.5, "mean_absolute_difference_in_changes_between_members_as_percent_of_their_mean_size": 72.3}, "rev-vdW-DF2 against r²SCAN+rVV10": {"on_each_member's_sign": {"agree": 3, "disagree": 0}, "on_each_pair's_order": {"agree": 3, "disagree": 0}, "mean_difference": -0.653, "mean_absolute_difference_as_percent_of_the_mean_size": 16.5, "mean_absolute_difference_in_changes_between_members_as_percent_of_their_mean_size": 18.4}, "HSE06 against r²SCAN+rVV10": {"on_each_member's_sign": {"agree": 3, "disagree": 0}, "on_each_pair's_order": {"agree": 3, "disagree": 0}, "mean_difference": -0.887, "mean_absolute_difference_as_percent_of_the_mean_size": 22.4, "mean_absolute_difference_in_changes_between_members_as_percent_of_their_mean_size": 45.7}}}, {"quantity": "the energy to take off InBr₃(g), in eV", "methods_and_checks": ["r²SCAN+rVV10. Each value is one local removal from the lowest structure that a search found, with ligands from within 5 Å. What stays behind was only relaxed, so a value is an upper bound, and can jump by several eV between members with the atom that was within reach and how well its hole heals. All the methods share those structures, so their agreement doesn't make such a jump a trend in etching. None has been checked against a measurement. RPBE, rev-vdW-DF2 and HSE06 are single points on the r²SCAN+rVV10 structures and lattice, and of those only rev-vdW-DF2 has dispersion. The cell keeps the untreated lattice, so a modified layer can be strained. Energies have no zero-point, thermal or spin–orbit terms, and none is a barrier."], "members": [{"member": "3.4 per nm²", "note": "Bonds cut: 3 In–O, 1 In–Br, 2 Ga–Br and 1 Zn–Br. It had 3 of its 3 ligands, but by the net change it left 1 of those behind, and took 1 from other atoms.", "r²SCAN+rVV10": 4.15, "RPBE": 1.65, "rev-vdW-DF2": 3.58, "HSE06": 2.74}, {"member": "6.0 per nm²", "note": "Bonds cut: 1 In–O and 1 Ga–Br. It had 3 of its 3 ligands already.", "r²SCAN+rVV10": 3.49, "RPBE": 1.27, "rev-vdW-DF2": 2.93, "HSE06": 2.39}], "agreement": {"margin": 0.03, "all methods": {"on_each_member's_sign": {"agree": 2, "disagree": 0}, "on_each_pair's_order": {"agree": 1, "disagree": 0}}, "RPBE against r²SCAN+rVV10": {"on_each_member's_sign": {"agree": 2, "disagree": 0}, "on_each_pair's_order": {"agree": 1, "disagree": 0}, "mean_difference": -2.36, "mean_absolute_difference_as_percent_of_the_mean_size": 61.8, "mean_absolute_difference_in_changes_between_members_as_percent_of_their_mean_size": 42.4}, "rev-vdW-DF2 against r²SCAN+rVV10": {"on_each_member's_sign": {"agree": 2, "disagree": 0}, "on_each_pair's_order": {"agree": 1, "disagree": 0}, "mean_difference": -0.565, "mean_absolute_difference_as_percent_of_the_mean_size": 14.8, "mean_absolute_difference_in_changes_between_members_as_percent_of_their_mean_size": 1.5}, "HSE06 against r²SCAN+rVV10": {"on_each_member's_sign": {"agree": 2, "disagree": 0}, "on_each_pair's_order": {"agree": 1, "disagree": 0}, "mean_difference": -1.26, "mean_absolute_difference_as_percent_of_the_mean_size": 32.9, "mean_absolute_difference_in_changes_between_members_as_percent_of_their_mean_size": 47.0}}}]}